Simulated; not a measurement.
{"formula": "YIr2Al5", "space_group": "Immm", "property": "plasma frequency and Fermi velocity", "method": {"name": "r²SCAN", "program": "The DFT code and BoltzTraP2 26.3.1", "known_error": "In our tests on 28 metals, its plasma frequencies missed the measured ones by 13% in the median and were mostly too high, most of all in the magnets Fe and FeSn, at 1.7 and 2.6 times the measured."}, "notes": ["BoltzTraP2 interpolated the bands from 645 irreducible k-points. The sums over the Fermi surface are at 300 K, without spin–orbit coupling. The plasma frequency is Drude's, unscreened. All electrons are taken to have one mean free path λ, which isn't calculated. Correlations that make electrons heavier are left out."], "values": {"plasma_frequency_eV": 4.82, "rms_fermi_velocity_1e5_m_per_s": 6.03, "resistivity_times_mean_free_path_1e-16_ohm_m2": 13.9, "lowest_plasma_frequency_eV": 4.33, "highest_plasma_frequency_eV": 5.3, "resistivity_times_mean_free_path_along_best_axis_1e-16_ohm_m2": 11.4, "resistivity_times_mean_free_path_along_worst_axis_1e-16_ohm_m2": 16.6}, "structure": {"cell": {"a": 3.943, "b": 7.383, "c": 9.705}, "sites": [["Y", "2a", 0, 0, 0], ["Ir", "4j", 0.5, 0, 0.2522], ["Al", "2d", 0.5, 0, 0.5], ["Al", "8l", 0, 0.1884, 0.3435]], "relaxed_in": "r²SCAN", "starting_structure": "a guess, made by putting other elements into a known structure and scaling its cell"}, "ground_state": {"method": "r²SCAN", "program": "dft", "energy_above_hull_meV_per_atom": 140, "magnetic_order": "none"}, "notes_on_the_results": {"notes": ["The plasma frequency is 5.30 eV along a, 4.77 along c and 4.33 along b, with a root mean square of 4.82. On their own k-mesh, these sums have 0.43 states per eV and atom at the Fermi level.", "The resistivity times λ is 11.4 × 10⁻¹⁶ Ω m² along a, 14.6 along c and 16.6 along b, with a harmonic mean of 13.9."]}, "run_times": {"this_property": ["r²SCAN single point with band energies (8 atoms, 320 k-points, bands at 98 k-points): 17 s on 4 vCPUs (AMD EPYC).", "r²SCAN single point with band energies, 4 runs (8 atoms, 320 k-points): from 8 s (bands at 268 k-points) to 11 s (bands at 320 k-points) on 16 vCPUs (AMD EPYC), summing to 38 s.", "BoltzTraP2, band interpolation and Boltzmann transport, 3 runs (8 atoms, 5 bands): from 6 s (98 irreducible k-points) to 11 s (645 irreducible k-points) on 4 vCPUs (AMD EPYC), summing to 23 s.", "Together these used 13 vCPU-minutes."]}}